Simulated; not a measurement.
{"formula": "La4Ni3Ge8", "space_group": "Pmm2", "property": "orbital make-up of the electronic states", "method": {"name": "r²SCAN, with Löwdin's projections of the states", "program": "our DFT code", "known_error": "In our tests on 61 crystals, our DFT code and VASP agreed within 0.05 eV on a centre and 1 point on a share nine times in ten, but another choice of orbitals often changes a share by 10 to 60% of itself, and typically moves a centre by 0.1 eV, or by 0.3 for an early metal's d and 0.7 for a metal's p."}, "notes": ["Our DFT code projects the states on free atoms' orbitals, made orthogonal by Löwdin's method, and our own script averages over energy, so counts and shares are approximate.", "A shell's centre is the mean energy of the middle 80% of its filled states, over all its element's atoms, and its marks are the means around their 10% and 90% points. Its count includes its share of the bonds, so a formally empty shell has one too.", "Energies are from the Fermi level, and states are counted down to −12 eV, or −17 for La 5d, Ge 4s and Ge 4p. A shell may have gaps between its marks, so its centre is a mean and needn't be a level. Weight in a distant band can pull a mark far out, and the centre too.", "Densities of states are of both spins, and are converged to about 5%, except beside narrow peaks and in dips. Those at the Fermi level are averaged over about 0.1 eV, so beside a steep edge they take in its tail.", "The rest of the states lies in shells that aren't named, such as most elements' outer s, or in no orbital, as between the atoms. Most metals' empty p shells aren't projected on, so their neighbours' counts and shares take in part of that weight.", "The d shell of La is wide enough to take in part of the neighbours' states, so its weight in the filled states and at the Fermi level can be too high.", "The f shell of La is empty in the free atom, so its count is mixed in from other states, and its weight in the filled states and at the Fermi level depends much on the projection."], "structure": {"cell": {"a": 4.197, "b": 4.304, "c": 17.017}, "sites": [["La", "1a", 0, 0, 0], ["La", "1b", 0, 0.5, 0.4961], ["La", "1c", 0.5, 0, 0.779], ["La", "1d", 0.5, 0.5, 0.2842], ["Ni", "1a", 0, 0, 0.2031], ["Ni", "1b", 0, 0.5, 0.7033], ["Ni", "1c", 0.5, 0, 0.57], ["Ge", "1a", 0, 0, 0.3434], ["Ge", "1a", 0, 0, 0.6374], ["Ge", "1b", 0, 0.5, 0.1356], ["Ge", "1b", 0, 0.5, 0.8428], ["Ge", "1c", 0.5, 0, 0.1372], ["Ge", "1c", 0.5, 0, 0.4309], ["Ge", "1d", 0.5, 0.5, 0.6371], ["Ge", "1d", 0.5, 0.5, 0.9303]], "relaxed_in": "r²SCAN", "starting_structure": "a guess, made by putting other elements into another crystal's structure, and relaxing or resizing it with learned potentials"}, "values": {"filled_shells": {"La 5d": {"electrons_per_atom": 2.2, "centre_eV": -2.57, "lower_mark_eV": -8.5, "upper_mark_eV": -0.5}, "La 4f": {"electrons_per_atom": 0.2, "centre_eV": -1.66, "lower_mark_eV": -5.5, "upper_mark_eV": -0.2}, "Ni 3d": {"electrons_per_atom": 8.8, "centre_eV": -2.13, "lower_mark_eV": -3.4, "upper_mark_eV": -1.0}, "Ge 4s": {"electrons_per_atom": 1.4, "centre_eV": -8.51, "lower_mark_eV": -10.4, "upper_mark_eV": -4.3}, "Ge 4p": {"electrons_per_atom": 2.8, "centre_eV": -2.8, "lower_mark_eV": -7.1, "upper_mark_eV": -0.7}}, "states_at_the_fermi_level_per_eV_per_atom": 0.41, "mean_states_per_eV_per_atom_in_ranges_from_the_fermi_level": {"−1.5 to 0 eV": 0.71, "−0.3 to 0 eV": 0.45, "0 to 0.3 eV": 0.38, "0 to 1.5 eV": 0.37}, "shares_at_the_fermi_level_percent": {"Ge 4p": 33, "La 5d": 29, "Ni 3d": 25, "La 4f": 5, "Ge 4s": 4, "the rest": 4}, "states_at_the_fermi_level_per_eV_per_atom_of_its_element": {"La 5d": 0.45, "La 4f": 0.077, "Ni 3d": 0.51, "Ge 4s": 0.033, "Ge 4p": 0.25}}, "ground_state": {"method": "r²SCAN", "program": "our DFT code", "energy_above_hull_meV_per_atom": 17, "magnetic_order": "none"}, "notes_on_the_results": {"notes": ["Within 1.5 eV of the Fermi level the density of states, per eV and atom and averaged over about 0.1 eV, is highest (1.00) at −0.85 eV. Within 1.5 eV of the Fermi level it is lowest (0.27) at +0.70 eV."]}, "run_times": {"this_property": ["Our DFT code, r²SCAN single point with density of states (15 atoms, 216 k-points, 960-point k-mesh for the density of states): 1.9 min on 16 vCPUs (AMD EPYC)."]}}